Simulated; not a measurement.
{"material": "I4/mmm CaO₂(001) on Pnma SrCaSn(100)", "family": "junctions of semiconductors and insulators", "design": {"substrate": "SrCaSn", "film": "CaO2", "fit": 1}, "method": "One abrupt interface between two stoichiometric slabs in vacuum, at 0 K, with the film strained to the substrate. Indices are on the axes of each space group's standard setting. Each crystal was relaxed beforehand in r²SCAN+rVV10 in VASP. The learned potential PET-MAD ranked its faces and endings, and with D3 chose the arrangement, and but for magnetic metals and some other magnets set the film's thinning and inner displacements and each slab's far face, which DFT holds as they are. r²SCAN+rVV10 in our DFT code (PAW, 480 eV, dipole correction) relaxed up to 6 Å on each side of the interface, and the same atoms of each slab alone, for up to three pairs of endings. The values are those of the pair with the highest work of separation less the cost of its two cuts, which is the potential's less what the bare slabs gain in DFT. Band edges are those of the unstrained bulk crystals in HSE06, plus any spin–orbit shift from r²SCAN in VASP, lined up by the atoms' potentials in each slab's middle, and followed to the interface along any field there.", "check_against_measurements": {"summary": "The valence offsets were compared with published measurements on 103 pairs, whatever face was measured, and the conduction offsets on 40, many of them derived from measured gaps. They were 0.91 and 0.93 eV off (root mean square). Half of the valence offsets were within 0.38 eV, but 19 missed by over 1 eV, and the worst by 3.9 eV. Sorted afterwards, those with a face that is said to be made neutral by a partly filled plane, or with a warning of a field, did no better than predicting no change, and those with a gap of over 6 eV were about 1.2 eV off. The work and the dipole are unchecked. About a fifth of the library was added after this comparison: most of its magnets, ordered alloys and semimetals, every crystal of over 24 atoms, and those with Pr, Nd or a noble gas.", "properties": {"valence offset": {"bar": "missed, with a mean error in a change of 0.92 eV, against a bar of 0.35 and 1.76 for predicting no change", "least_change_taken_as_resolved": "0.95 eV"}, "conduction offset": {"bar": "missed, with a mean error in a change of 0.70 eV, against a bar of 0.35 and 1.42 for predicting no change", "least_change_taken_as_resolved": "0.95 eV"}}}, "known_limit": "Our DFT code often warns that a k-mesh, which is shifted off Γ, lacks the crystal's symmetry. For 107 bulk crystals with that warning, the HSE06 gaps were within 0.1 eV of VASP's. Its effect on the slabs is untested.", "warnings": ["Nothing tests how far the two crystals would react in time, or whether this interface could be grown. Other faces, endings or oxygen contents can give very different values."], "caution": "Some of these results are doubtful; see the notes after them.", "substrate": {"formula": "SrCaSn", "space_group": "Pnma", "lattice_lengths_A": [8.417, 5.141, 9.607], "face": "(100)", "cells_in_the_ending": 1, "outer_planes_before_relaxing": "Sr, Ca at 1.1 Å, Sn₂ at 1.9 Å, Ca at 2.8 Å", "on_the_relaxed_bare_face": "each element's outermost atom lies at a depth of 0.0 Å for Sr, 0.6 Å for Ca and 1.3 Å for Sn", "hse06_gap_eV": 0.62, "r2scan_rvv10_gap_without_spin_orbit_coupling_eV": 0.57, "spin_orbit_coupling_included": true, "bare_ionisation_energy_eV": 2.39, "bare_electron_affinity_eV": 1.77}, "film": {"formula": "CaO2", "space_group": "I4/mmm", "lattice_lengths_A": [3.273, 3.273, 6.634], "face": "(001)", "cells_in_the_ending": 1, "outer_planes_before_relaxing": "O, Ca at 0.8 Å, O at 1.5 Å", "on_the_relaxed_bare_face": "each element's outermost atom lies at a depth of 0.0 Å for O and 0.8 Å for Ca", "note": "The lattice lengths are the unstrained crystal's, and the bare levels the strained film's.", "hse06_gap_eV": 5.11, "r2scan_rvv10_gap_without_spin_orbit_coupling_eV": 3.51, "spin_orbit_coupling_included": false, "bare_ionisation_energy_eV": 6.57, "bare_electron_affinity_eV": 1.46}, "fit": "9 cells of CaO₂(001) on 2 of SrCaSn(100), with [010] along [001], in 98.8 Å² and 234 atoms; the film is strained by +4.7% and −2.2% in the plane and −1.2% along its normal", "values": {"valence_offset_eV": -3.3, "conduction_offset_eV": 1.2, "work_of_separation_J_per_m2": 2.43, "shortest_distance_across_A": 2.1, "interface_dipole_eV": 0.88, "alignment": "straddling (type I), with the lower conduction edge in SrCaSn and the higher valence edge in SrCaSn"}, "standard_errors": {}, "definitions": {"valence_offset_eV": "The film's valence edge less the substrate's.", "conduction_offset_eV": "The film's conduction edge less the substrate's.", "work_of_separation_J_per_m2": "The energy to part the interface into two relaxed slabs, with the film still strained.", "shortest_distance_across_A": "The shortest distance between an atom of the substrate and one of the film.", "interface_dipole_eV": "How far joining raises the film's levels against the substrate's, from where a common vacuum level puts them."}, "search": ["the learned potential PET-MAD, with D3's dispersion, relaxed 32 placings, and has a work of separation of 2.14 J/m² for this one", "SrCaSn ends, before relaxing and in one cell of its face, in Sr, Ca at 1.1 Å, Sn₂ at 1.9 Å, Ca at 2.8 Å", "CaO₂ ends, before relaxing and in one cell of its face, in O, Ca at 0.8 Å, O at 1.5 Å"], "other_endings": [], "bonding": "shortest distance across 2.10 Å (O–Sn, the film's atom first); contacts within 1.17 times their covalent radii and 0.7 Å of both atoms' shortest: O–Sn 3.0 per nm² at 2.10–2.20 Å, O–Ca 4.0 per nm² at 2.21–2.27 Å, O–Sr 8.1 per nm² at 2.37–2.98 Å", "structure": {"cell_A": [[0.0, 9.607, 0.0], [-10.282, 0.0, 0.0], [0.0, 0.0, 57.6]], "symbols": "Sr Ca Sn Sn Ca Sr Sr Ca Sn Sn Ca Sr Sr Ca Sn Sn Ca Sr Sr Ca Sn Sn Ca Sr Sr Ca Sn Sn Ca Sr Sr Ca Sn Sn Ca Sr Sr Ca Sn Sn Ca Sr Sr Ca Sn Sn Ca Sr Sr Ca Sn Sn Ca Sr Sr Ca Sn Sn Ca Sr Sr Ca Sn Sn Ca Sr Sr Ca Sn Sn Ca Sr O Ca O O Ca O O Ca O O Ca O O Ca O O Ca O O Ca O O Ca O O Ca O O Ca O O Ca O O Ca O O Ca O O Ca O O Ca O O Ca O O Ca O O Ca O O Ca O O Ca O O Ca O O Ca O O Ca O O Ca O O Ca O O Ca O O Ca O O Ca O O Ca O O Ca O O Ca O O Ca O O Ca O O Ca O O Ca O O Ca O O Ca O O Ca O O Ca O O Ca O O Ca O O Ca O O Ca O O Ca O O Ca O O Ca O O Ca O O Ca O O Ca O O Ca O O Ca O O Ca O O Ca O O Ca O", "substrate_atoms": 72, "positions_from_the_learned_potential_A": [[-3.86, 7.88, 6.71], [-3.86, 3.96, 7.34], [-1.28, 5.95, 7.96], [-3.86, 1.1, 8.56], [-1.28, 9.06, 9.2], [-1.28, 3.09, 10.17], [-3.85, 6.58, 10.6], [-3.86, 0.69, 11.71], [-1.29, 8.55, 12.41], [-3.86, 3.75, 12.64], [-1.29, 5.48, 13.38], [-1.29, 1.75, 14.45], [-3.86, 7.86, 14.81], [-3.86, 4.12, 15.89], [-1.29, 5.86, 16.62], [-3.86, 1.05, 16.85], [-1.29, 8.93, 17.59], [-1.29, 3.05, 18.66], [-3.86, 6.56, 19.02], [-3.86, 0.68, 20.09], [-1.29, 8.55, 20.83], [-3.86, 3.75, 21.06], [-1.29, 5.48, 21.79], [-1.29, 1.75, 22.87], [-3.86, 7.86, 23.23], [-3.86, 4.12, 24.3], [-1.29, 5.86, 25.04], [-3.86, 1.05, 25.27], [-1.29, 8.91, 26.0], [-1.26, 3.01, 27.11], [-3.86, 6.57, 27.6], [-3.84, 0.49, 28.7], [-1.29, 8.47, 29.09], [-3.85, 3.75, 30.0], [-0.98, 5.67, 30.69], [-0.9, 2.0, 31.3], [-9.0, 7.88, 6.71], [-9.0, 3.96, 7.34], [-6.43, 5.95, 7.96], [-9.0, 1.1, 8.56], [-6.42, 9.06, 9.2], [-6.43, 3.09, 10.17], [-8.99, 6.58, 10.6], [-9.0, 0.69, 11.71], [-6.43, 8.55, 12.41], [-9.0, 3.75, 12.64], [-6.43, 5.48, 13.38], [-6.43, 1.75, 14.45], [-9.0, 7.86, 14.81], [-9.0, 4.12, 15.89], [-6.43, 5.86, 16.62], [-9.0, 1.05, 16.85], [-6.43, 8.93, 17.59], [-6.43, 3.05, 18.66], [-9.0, 6.56, 19.02], [-9.0, 0.68, 20.09], [-6.43, 8.55, 20.83], [-9.0, 3.75, 21.06], [-6.43, 5.48, 21.79], [-6.43, 1.75, 22.87], [-9.0, 7.86, 23.23], [-9.0, 4.12, 24.3], [-6.43, 5.86, 25.04], [-9.0, 1.05, 25.27], [-6.42, 8.92, 25.98], [-6.46, 3.01, 27.08], [-9.0, 6.5, 27.5], [-9.01, 0.52, 28.48], [-6.43, 8.43, 29.06], [-8.99, 3.66, 29.25], [-6.76, 5.58, 30.7], [-6.68, 1.85, 31.1], [-2.2, 4.52, 50.89], [-0.48, 6.13, 50.06], [-2.19, 4.53, 49.38], [-0.5, 6.14, 47.58], [-2.2, 4.54, 46.82], [-0.47, 6.14, 46.08], [-2.18, 4.54, 44.31], [-0.47, 6.14, 43.56], [-2.18, 4.54, 42.81], [-0.47, 6.14, 41.03], [-2.18, 4.54, 40.28], [-0.47, 6.14, 39.53], [-2.18, 4.54, 37.75], [-0.51, 6.19, 37.15], [-2.17, 4.71, 36.24], [-0.62, 6.15, 34.26], [-2.33, 4.49, 33.68], [-0.28, 6.18, 32.79], [-2.2, 7.73, 50.89], [-0.48, 9.33, 50.06], [-2.19, 7.74, 49.38], [-0.5, 9.34, 47.58], [-2.2, 7.74, 46.82], [-0.47, 9.34, 46.08], [-2.18, 7.74, 44.31], [-0.47, 9.34, 43.56], [-2.18, 7.74, 42.81], [-0.47, 9.34, 41.03], [-2.18, 7.74, 40.28], [-0.47, 9.34, 39.53], [-2.18, 7.74, 37.75], [-0.42, 9.39, 37.15], [-2.0, 7.92, 36.26], [-0.5, 9.35, 34.33], [-2.26, 7.79, 33.82], [-0.23, 9.5, 32.83], [-2.2, 1.32, 50.89], [-0.48, 2.93, 50.06], [-2.19, 1.33, 49.38], [-0.5, 2.94, 47.58], [-2.2, 1.33, 46.82], [-0.47, 2.94, 46.08], [-2.18, 1.33, 44.31], [-0.47, 2.94, 43.56], [-2.18, 1.33, 42.81], [-0.47, 2.94, 41.03], [-2.18, 1.33, 40.28], [-0.47, 2.94, 39.53], [-2.18, 1.33, 37.75], [-0.51, 3.0, 37.24], [-2.11, 1.53, 36.3], [-0.57, 2.87, 33.64], [-2.24, 1.38, 34.18], [-2.27, 3.99, 31.31], [-9.05, 4.52, 50.89], [-7.34, 6.13, 50.06], [-9.04, 4.53, 49.38], [-7.35, 6.14, 47.58], [-9.06, 4.54, 46.82], [-7.32, 6.14, 46.08], [-9.04, 4.54, 44.31], [-7.32, 6.14, 43.56], [-9.04, 4.54, 42.81], [-7.32, 6.14, 41.03], [-9.04, 4.54, 40.28], [-7.32, 6.14, 39.53], [-9.04, 4.54, 37.75], [-7.33, 6.21, 37.14], [-9.09, 4.75, 36.26], [-7.36, 6.09, 34.13], [-9.21, 4.5, 33.96], [-7.27, 6.54, 32.69], [-9.05, 7.73, 50.89], [-7.34, 9.33, 50.06], [-9.04, 7.74, 49.38], [-7.35, 9.34, 47.58], [-9.06, 7.74, 46.82], [-7.32, 9.34, 46.08], [-9.04, 7.74, 44.31], [-7.32, 9.34, 43.56], [-9.04, 7.74, 42.81], [-7.32, 9.34, 41.03], [-9.04, 7.74, 40.28], [-7.32, 9.34, 39.53], [-9.04, 7.74, 37.75], [-7.28, 9.39, 37.16], [-8.91, 7.94, 36.25], [-7.35, 9.33, 34.32], [-9.07, 7.77, 33.8], [-7.05, 0.12, 32.89], [-9.05, 1.32, 50.89], [-7.34, 2.93, 50.06], [-9.04, 1.33, 49.38], [-7.35, 2.94, 47.58], [-9.06, 1.33, 46.82], [-7.32, 2.94, 46.08], [-9.04, 1.33, 44.31], [-7.32, 2.94, 43.56], [-9.04, 1.33, 42.81], [-7.32, 2.94, 41.03], [-9.04, 1.33, 40.28], [-7.32, 2.94, 39.53], [-9.04, 1.33, 37.75], [-7.35, 3.02, 37.18], [-9.12, 1.61, 36.28], [-7.26, 2.94, 34.2], [-9.04, 1.36, 34.02], [-7.88, 3.09, 32.79], [-5.62, 4.52, 50.89], [-3.91, 6.13, 50.06], [-5.61, 4.53, 49.38], [-3.93, 6.14, 47.58], [-5.63, 4.54, 46.82], [-3.9, 6.14, 46.08], [-5.61, 4.54, 44.31], [-3.9, 6.14, 43.56], [-5.61, 4.54, 42.81], [-3.9, 6.14, 41.03], [-5.61, 4.54, 40.28], [-3.9, 6.14, 39.53], [-5.61, 4.54, 37.75], [-3.92, 6.17, 37.09], [-5.72, 4.73, 36.25], [-3.96, 6.2, 34.41], [-5.52, 4.53, 33.73], [-3.85, 6.28, 32.9], [-5.62, 7.73, 50.89], [-3.91, 9.33, 50.06], [-5.61, 7.74, 49.38], [-3.93, 9.34, 47.58], [-5.63, 7.74, 46.82], [-3.9, 9.34, 46.08], [-5.61, 7.74, 44.31], [-3.9, 9.34, 43.56], [-5.61, 7.74, 42.81], [-3.9, 9.34, 41.03], [-5.61, 7.74, 40.28], [-3.9, 9.34, 39.53], [-5.61, 7.74, 37.75], [-3.86, 9.36, 37.2], [-5.54, 7.97, 36.26], [-3.9, 9.29, 34.54], [-5.59, 7.81, 33.73], [-3.76, 9.57, 33.05], [-5.62, 1.32, 50.89], [-3.91, 2.93, 50.06], [-5.61, 1.33, 49.38], [-3.93, 2.94, 47.58], [-5.63, 1.33, 46.82], [-3.9, 2.94, 46.08], [-5.61, 1.33, 44.31], [-3.9, 2.94, 43.56], [-5.61, 1.33, 42.81], [-3.9, 2.94, 41.03], [-5.61, 1.33, 40.28], [-3.9, 2.94, 39.53], [-5.61, 1.33, 37.75], [-3.92, 3.05, 36.84], [-5.78, 1.54, 36.3], [-3.92, 2.96, 34.29], [-5.47, 1.33, 34.18], [-5.42, 3.93, 31.34]], "relaxed_positions_A": [[-3.86, 7.88, 6.71], [-3.86, 3.96, 7.34], [-1.28, 5.95, 7.96], [-3.86, 1.1, 8.56], [-1.28, 9.06, 9.2], [-1.28, 3.09, 10.17], [-3.85, 6.58, 10.6], [-3.86, 0.69, 11.71], [-1.29, 8.55, 12.41], [-3.86, 3.75, 12.64], [-1.29, 5.48, 13.38], [-1.29, 1.75, 14.45], [-3.86, 7.86, 14.81], [-3.86, 4.12, 15.89], [-1.29, 5.86, 16.62], [-3.86, 1.05, 16.85], [-1.29, 8.93, 17.59], [-1.29, 3.05, 18.66], [-3.86, 6.56, 19.02], [-3.86, 0.68, 20.09], [-1.29, 8.55, 20.83], [-3.86, 3.75, 21.06], [-1.29, 5.48, 21.79], [-1.29, 1.75, 22.87], [-3.86, 7.86, 23.23], [-3.86, 4.12, 24.3], [-1.29, 5.86, 25.04], [-3.86, 1.05, 25.27], [-1.31, 8.89, 25.99], [-1.29, 2.92, 26.99], [-3.87, 6.61, 27.56], [-3.86, 0.47, 28.76], [-1.24, 8.56, 29.11], [-3.9, 3.66, 29.97], [-1.24, 5.71, 30.48], [-0.83, 2.0, 31.15], [-9.0, 7.88, 6.71], [-9.0, 3.96, 7.34], [-6.43, 5.95, 7.96], [-9.0, 1.1, 8.56], [-6.42, 9.06, 9.2], [-6.43, 3.09, 10.17], [-8.99, 6.58, 10.6], [-9.0, 0.69, 11.71], [-6.43, 8.55, 12.41], [-9.0, 3.75, 12.64], [-6.43, 5.48, 13.38], [-6.43, 1.75, 14.45], [-9.0, 7.86, 14.81], [-9.0, 4.12, 15.89], [-6.43, 5.86, 16.62], [-9.0, 1.05, 16.85], [-6.43, 8.93, 17.59], [-6.43, 3.05, 18.66], [-9.0, 6.56, 19.02], [-9.0, 0.68, 20.09], [-6.43, 8.55, 20.83], [-9.0, 3.75, 21.06], [-6.43, 5.48, 21.79], [-6.43, 1.75, 22.87], [-9.0, 7.86, 23.23], [-9.0, 4.12, 24.3], [-6.43, 5.86, 25.04], [-9.0, 1.05, 25.27], [-6.4, 8.89, 25.98], [-6.4, 2.93, 27.0], [-9.0, 6.6, 27.52], [-9.0, 0.53, 28.39], [-6.47, 8.55, 29.09], [-8.98, 3.73, 29.28], [-6.5, 5.69, 30.49], [-6.85, 1.92, 31.11], [-2.14, 4.39, 50.65], [-0.43, 6.0, 49.83], [-2.13, 4.4, 49.15], [-0.45, 6.01, 47.34], [-2.15, 4.4, 46.58], [-0.42, 6.01, 45.85], [-2.13, 4.4, 44.07], [-0.42, 6.01, 43.32], [-2.13, 4.4, 42.57], [-0.42, 6.01, 40.79], [-2.13, 4.4, 40.04], [-0.42, 6.01, 39.29], [-2.13, 4.4, 37.51], [-0.42, 6.13, 36.81], [-2.1, 4.66, 36.04], [-0.51, 6.04, 34.0], [-2.26, 4.39, 33.55], [-0.34, 6.17, 32.52], [-2.14, 7.59, 50.65], [-0.43, 9.2, 49.83], [-2.13, 7.6, 49.15], [-0.45, 9.21, 47.34], [-2.15, 7.61, 46.58], [-0.42, 9.21, 45.85], [-2.13, 7.61, 44.07], [-0.42, 9.21, 43.32], [-2.13, 7.61, 42.57], [-0.42, 9.21, 40.79], [-2.13, 7.61, 40.04], [-0.42, 9.21, 39.29], [-2.13, 7.61, 37.51], [-0.38, 9.31, 36.81], [-2.02, 7.85, 36.05], [-0.43, 9.24, 34.28], [-2.17, 7.73, 33.5], [-0.49, 9.41, 32.76], [-2.14, 1.19, 50.65], [-0.43, 2.79, 49.83], [-2.13, 1.2, 49.15], [-0.45, 2.81, 47.34], [-2.15, 1.2, 46.58], [-0.42, 2.8, 45.85], [-2.13, 1.2, 44.07], [-0.42, 2.8, 43.32], [-2.13, 1.2, 42.57], [-0.42, 2.8, 40.79], [-2.13, 1.2, 40.04], [-0.42, 2.8, 39.29], [-2.13, 1.2, 37.51], [-0.46, 2.95, 36.88], [-2.16, 1.5, 36.09], [-0.54, 2.78, 33.62], [-2.22, 1.25, 33.93], [-2.27, 3.92, 31.26], [-9.0, 4.39, 50.65], [-7.28, 6.0, 49.83], [-8.99, 4.4, 49.15], [-7.3, 6.01, 47.34], [-9.0, 4.4, 46.58], [-7.27, 6.01, 45.85], [-8.98, 4.4, 44.07], [-7.27, 6.01, 43.32], [-8.98, 4.4, 42.57], [-7.27, 6.01, 40.79], [-8.99, 4.4, 40.04], [-7.27, 6.01, 39.29], [-8.98, 4.4, 37.51], [-7.29, 6.13, 36.87], [-9.04, 4.68, 36.03], [-7.36, 6.0, 33.99], [-9.05, 4.32, 33.28], [-7.25, 6.31, 32.53], [-9.0, 7.59, 50.65], [-7.28, 9.2, 49.83], [-8.99, 7.6, 49.15], [-7.3, 9.21, 47.34], [-9.0, 7.61, 46.58], [-7.27, 9.21, 45.85], [-8.98, 7.61, 44.07], [-7.27, 9.21, 43.32], [-8.98, 7.61, 42.57], [-7.27, 9.21, 40.79], [-8.99, 7.61, 40.04], [-7.27, 9.21, 39.29], [-8.98, 7.61, 37.51], [-7.25, 9.33, 36.86], [-8.9, 7.85, 36.04], [-7.33, 9.21, 34.24], [-9.02, 7.69, 33.44], [-7.24, -0.07, 32.76], [-9.0, 1.19, 50.65], [-7.28, 2.79, 49.83], [-8.99, 1.2, 49.15], [-7.3, 2.81, 47.34], [-9.0, 1.2, 46.58], [-7.27, 2.8, 45.85], [-8.98, 1.2, 44.07], [-7.27, 2.8, 43.32], [-8.98, 1.2, 42.57], [-7.27, 2.8, 40.79], [-8.99, 1.2, 40.04], [-7.27, 2.8, 39.29], [-8.98, 1.2, 37.51], [-7.37, 3.02, 36.43], [-9.14, 1.48, 36.06], [-7.26, 2.83, 33.93], [-9.03, 1.28, 33.8], [-8.95, 3.01, 31.36], [-5.57, 4.39, 50.65], [-3.86, 6.0, 49.83], [-5.56, 4.4, 49.15], [-3.87, 6.01, 47.34], [-5.58, 4.4, 46.58], [-3.84, 6.01, 45.85], [-5.56, 4.4, 44.07], [-3.84, 6.01, 43.32], [-5.56, 4.4, 42.57], [-3.84, 6.01, 40.79], [-5.56, 4.4, 40.04], [-3.84, 6.01, 39.29], [-5.56, 4.4, 37.51], [-3.85, 6.13, 36.72], [-5.64, 4.7, 36.04], [-3.91, 6.13, 34.25], [-5.53, 4.42, 33.58], [-3.82, 6.21, 32.74], [-5.57, 7.59, 50.65], [-3.86, 9.2, 49.83], [-5.56, 7.6, 49.15], [-3.87, 9.21, 47.34], [-5.58, 7.61, 46.58], [-3.84, 9.21, 45.85], [-5.56, 7.61, 44.07], [-3.84, 9.21, 43.32], [-5.56, 7.61, 42.57], [-3.84, 9.21, 40.79], [-5.56, 7.61, 40.04], [-3.84, 9.21, 39.29], [-5.56, 7.61, 37.51], [-3.82, 9.3, 36.89], [-5.53, 7.89, 36.05], [-3.88, 9.19, 34.37], [-5.56, 7.73, 33.48], [-3.87, 9.46, 32.88], [-5.57, 1.19, 50.65], [-3.86, 2.79, 49.83], [-5.56, 1.2, 49.15], [-3.87, 2.81, 47.34], [-5.58, 1.2, 46.58], [-3.84, 2.8, 45.85], [-5.56, 1.2, 44.07], [-3.84, 2.8, 43.32], [-5.56, 1.2, 42.57], [-3.84, 2.8, 40.79], [-5.56, 1.2, 40.04], [-3.84, 2.8, 39.29], [-5.56, 1.2, 37.51], [-3.91, 2.98, 36.55], [-5.73, 1.47, 36.09], [-3.89, 2.86, 34.16], [-5.52, 1.26, 33.94], [-5.51, 3.89, 31.32]], "largest_force_eV_per_A": 0.138}, "notes_on_the_results": {"warnings": ["The joined cell has rearranged, moving an atom of O in CaO₂ by 2.6 Å, and another search could end elsewhere.", "The crystals have begun to react or mix, and the values include that. These atoms have lost at least half of their shortest bonds to their own crystal, and are bonded to the other: 2 O of CaO₂ (from O to Sr) and 3 O of CaO₂ (from O to Sn)."]}, "run_times": ["structure search with the learned potential PET-MAD and D3 (234 atoms): 689 s on 16 vCPUs (AMD EPYC).", "r²SCAN+rVV10 potentials and edges of a bulk crystal in our DFT code, 2 runs (3 to 12 atoms): 4 to 11 s each on 16 vCPUs (AMD EPYC).", "HSE06 band edges of a bulk crystal in our DFT code, 2 runs (3 to 12 atoms): 6 to 14 s each on 16 vCPUs (AMD EPYC).", "r²SCAN+rVV10 relaxation of a slab in our DFT code, 3 runs (72 to 234 atoms): 144 to 3,140 s each on 16 vCPUs (Intel Xeon).", "r²SCAN+rVV10 single point of a slab in our DFT code, 3 runs (72 to 234 atoms): 45 to 430 s each on 16 vCPUs (Intel Xeon)."]}